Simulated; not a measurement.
{"capacitor": "A film of wurtzite AlN (0001), 8 cation planes thick, at the polar bulk's lattice, between W(110) electrodes, polarised upwards, with one N vacancy in the outermost layer at the top face", "model": "It's a periodic stack at 0 K, which starts as one domain with abrupt, coherent interfaces, though the search may move their outermost anions. One slab of the electrode joins the film's top to the next image's bottom, which shorts the capacitor. The cell's area is 41.6 Å², each plane has 5 of the film's cations, and the electrodes are strained onto it. Unless a change is named, the film starts stoichiometric, in whole bilayers. Polarisation is counted from the flat, layered form's, so it points to the metal-polar face.", "method": "Plane-wave PAW DFT in VASP 6.6.1 at 520 eV, with 4 irreducible k-points, Gaussian smearing of 0.15 eV and no spin. For each face the learned potential PET-MAD proposed structures, from a basin-hopping search of the registry and the outermost atoms' places, at one orientation of the electrode. Where it found several low ones, they were ranked by three DFT steps each, in a film of 6 cation planes whose middle was held as in the bulk. The whole stack's atoms and its third cell vector were then relaxed in r²SCAN+rVV10, with PET-MAD proposing the steps. Every other method is a single point on that structure. In that relaxed stack PET-MAD tried 5 anions to take. After three DFT steps its best starts had 0.00 eV, 0.08 eV, 0.00 eV (from the unrelaxed site), 0.05 eV and 0.03 eV over the one that was relaxed in r²SCAN+rVV10, as a neutral cell. The defect repeats every 42 Å² (2.4×10¹⁴ cm⁻²), with its nearest image 5.4 Å away. A defect can trade electrons with the electrodes, and a charged one is then a sheet of charge, which can cost more than a dilute one would. The N goes to N₂ at 0 K, with no zero-point energy or correction of the molecule's binding. Where atoms took each other's sites, the defect is given where it ended. The emptied site is carried with the cation planes beside it. The bands' shifts are those of the electrostatic potential at the cations. A barrier is the distance from the Fermi level to the film's band edge, extrapolated to its outermost cations along the straight line of the electrostatic potential at its middle's atoms, whose slope is the field. In a polar (001) fluorite that line is fitted with a tail from each face, which falls to 31% a plane, so its field is the one that the middle would have without the faces' distortions. r²SCAN+rVV10's edges are those of a crystal that repeats the film's middle, on a Γ-centred mesh and without spin–orbit coupling. A layer's offset is null where it lacks a fifth or more of the bulk's anions.", "known_errors": "These energies have no measured values to be checked against. Faces of nearly the same energy can have very different barriers, and the search can miss a lower one. Between HfO₂, Hf₀.₅Zr₀.₅O₂ and ZrO₂ on one electrode, beyond the usual shift between those films, 30% of the barriers differed by over 0.25 eV (14% of their mean), and the worst by 2.5 eV, which can reverse the change on switching. So such a difference may come from the face that was found, and not from the film or electrode.", "numerical_checks": "The relaxation took 7 DFT points, and left a largest force of 0.027 eV/Å. A single point with spin ended with no moment over 0.05 µB.", "the_film's_bulk": {"lattice": "stress-free", "atoms_in_its_cell": 4, "that_cell's_r²SCAN+rVV10_edges_A": [3.101, 3.101, 4.968], "angles_deg": [90.0, 90.0, 120.0], "gaps_eV": {"r²SCAN+rVV10": 4.93, "PBEsol": 4.22, "LDA": 4.32, "RPBE": 4.34, "TASK": 6.01, "HSE06": 5.67}, "the_polar_phase's_r²SCAN+rVV10_polarisation_across_the_film_uC_per_cm2": 135.2, "its_PBEsol_optical_permittivity": 4.7}, "the_electrodes": {"crystal": "bcc W", "face": "W(110)", "r²SCAN+rVV10_bulk_a_b_c_A": [3.153, 3.153, 3.153], "principal_strains_to_fit_the_film_percent": [0.4, -1.7], "atomic_planes": 5, "atoms_in_its_first_plane": {"W": 6}}, "energy_to_make_it_eV": {"r²SCAN+rVV10": 3.95, "PBEsol": 3.43, "LDA": 3.88, "RPBE": 2.93, "the_methods_agree_in_sign": "yes", "PBEsol_on_a_finer_k-mesh": 3.41}, "without_the_defect": {"outcome": "It stays polar, with 102% of the bulk's polarisation across its middle.", "r²SCAN+rVV10_barriers_at_the_bottom_and_top_eV": {"for_electrons": [2.1, 2.96], "for_holes": [2.85, 1.99]}, "r²SCAN+rVV10_upward_field_MV_per_cm": 4.9}, "r²SCAN+rVV10_surroundings": {"the_emptied_site": {"height_above_the_bottom_cation_plane_A": 16.82, "its_nearest_atoms_before_A": "Al 1.89; Al 1.90; Al 1.90; Al 1.92", "and_after_A": "Al 1.86; Al 1.87; Al 1.90; Al 2.26"}, "electrons_that_the_electrode's_own_atoms_gain_at_the_bottom_and_top_by_Bader": [0.01, 0.29], "cation_planes_from_the_bottom": {"height_A": [0.0, 2.48, 4.97, 7.46, 9.94, 12.43, 14.92, 17.51], "cations'_offset_above_their_layer's_anions_A": [0.6, 0.59, 0.6, 0.6, 0.6, 0.6, 0.6, null], "that_offset_in_the_bulk_A": [0.59, 0.59, 0.59, 0.59, 0.59, 0.59, 0.59, 0.59], "states_at_the_Fermi_level_per_eV_and_cation": [0.013, 0.001, 0.00011, 3.4e-05, 0.00016, 0.0017, 0.012, 0.033], "cations'_mean_Bader_charge_e": [2.39, 2.4, 2.4, 2.4, 2.4, 2.4, 2.26, 1.92], "that_offset_without_the_defect_A": [0.6, 0.6, 0.6, 0.6, 0.6, 0.6, 0.6, 0.64], "the_defect's_shift_of_the_bands_against_the_Fermi_level_eV": [-0.01, -0.05, -0.1, -0.14, -0.18, -0.23, -0.27, -0.31]}}, "r²SCAN+rVV10_structure": {"formula": "N39Al40W30", "cell_A": [[0.0, 5.371, 0.0], [-7.752, 2.685, 0.0], [4.087, -0.99, 31.541]], "only_these_atoms_are_printed": "those within 4.5 Å of the defect", "the_emptied_site_x_y_z_A": [-3.06, 5.3, 16.82], "atoms_x_y_z_A": "N -1.52 0.85 14.31; N -4.62 6.23 14.32; N -7.71 6.23 14.32; N -6.19 3.55 14.33; N -3.07 3.55 14.33; Al -4.63 2.66 14.91; Al -1.51 2.64 14.91; Al -3.07 5.34 14.92; Al -6.16 5.34 14.93; Al -7.74 8.01 14.95; N -1.48 2.60 16.76; N -4.66 2.65 16.77; N -6.12 5.34 16.83; N -0.02 5.31 16.85; Al -6.20 3.56 17.47; Al -4.53 6.24 17.47; Al -7.71 6.19 17.47; Al -1.59 0.83 17.54; Al -3.06 3.18 17.60; W -3.03 1.33 19.91; W -0.39 4.92 19.96; W -5.58 5.75 19.99; W -2.98 4.04 20.05"}, "run_times": ["r²SCAN+rVV10 relaxation of the film's bulk crystal in VASP (4 atoms): 126 s on 32 vCPUs (AMD EPYC).", "r²SCAN+rVV10, PBEsol, LDA, RPBE, TASK band edges of the film's bulk crystal in VASP (4 atoms): 22 s on 32 vCPUs (AMD EPYC).", "HSE06 band edges of the film's bulk crystal in VASP (4 atoms): 49 s on 32 vCPUs (AMD EPYC).", "r²SCAN+rVV10 Berry phases and PBEsol optical permittivity of the film's bulk crystal in VASP (4 atoms): 206 s on 32 vCPUs (Intel Xeon).", "r²SCAN+rVV10 relaxation of an electrode's bulk crystal in VASP (2 atoms): 181 s on 16 vCPUs (AMD EPYC).", "r²SCAN+rVV10 relaxation and single points of a molecule in VASP (2 atoms): 178 s on 16 vCPUs (AMD EPYC).", "search for an interface's structure with the learned potential PET-MAD, 2 runs (70 atoms): 267 to 403 s each on 32 vCPUs (AMD EPYC).", "first relaxation of a capacitor with the learned potential PET-MAD, 3 runs (90 to 110 atoms): 15 to 25 s each on 8 vCPUs (AMD EPYC, Intel Xeon).", "r²SCAN+rVV10 relaxation of a capacitor in VASP, with steps from PET-MAD, 9 runs (90 to 110 atoms): 542 to 2,093 s each on 32 vCPUs (AMD EPYC, Intel Xeon).", "search for a defect's site with the learned potential PET-MAD, 2 runs (110 atoms): 71 to 82 s each on 32 vCPUs (AMD EPYC, Intel Xeon).", "r²SCAN+rVV10 single point of a capacitor in VASP, with Bader charges by critic2, 2 runs (109 to 110 atoms): 388 to 419 s each on 32 vCPUs (AMD EPYC, Intel Xeon).", "PBEsol, LDA, RPBE single points of a capacitor in VASP, 2 runs (109 to 110 atoms): 327 to 363 s each on 32 vCPUs (AMD EPYC).", "PBEsol single point of a capacitor in VASP, 2 runs (109 to 110 atoms): 226 to 301 s each on 32 vCPUs (AMD EPYC).", "r²SCAN+rVV10 single point of a capacitor with spin in VASP, 2 runs (109 to 110 atoms): 674 to 1,029 s each on 32 vCPUs (AMD EPYC).", "TASK single point of a capacitor in VASP (110 atoms): 414 s on 32 vCPUs (AMD EPYC).", "r²SCAN+rVV10 band edges and Berry phase of a crystal that repeats the film's middle in VASP (4 atoms): 57 s on 32 vCPUs (AMD EPYC)."]}